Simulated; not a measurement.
{"series": "Adsorption of compounds of Al on bare α-quartz SiO₂(0001), closed by siloxane bridges, beyond DFT", "what_changes": "the ligands", "about": "These values are gathered from the members' own records, and the series may have further members that aren't given here. A pair of members is compared in the methods that have both. The methods disagree on it if two put it in opposite orders, each by more than any stated margin, and it's otherwise too close to tell if one is within that margin. Signs are counted likewise. A percentage is null where the mean size is within the margin. Agreement between methods doesn't show that they're right.", "quantities": [{"quantity": "adsorption energy, in eV", "methods_and_checks": ["Plane-wave PAW DFT, with one adsorbate in a periodic slab's cell. A learned potential proposed the poses, r²SCAN+rVV10 relaxed the best, and the other functionals took its lowest structure, which they relaxed again on metals and left as it was elsewhere, so another form may be lower in them. Each value is for the lowest structure found in which the adsorbate stays whole, counted from the clean slab and the free adsorbate, and is negative for binding. A member that reacted in every start, or in effect in its lowest structure, is missing. Reactions weren't searched for and no barrier was calculated, so a member with no remark on a lower product may be only metastable too. Members can also differ in their cell, as each one's coverage shows, and unlike surfaces in their slab's thickness and in how fully they're ended. The methods beyond DFT are single points on r²SCAN+rVV10's structures. The RPA takes the whole slab and PBEsol's orbitals, and rSE adds renormalised single excitations. A CCSD(T)-corrected value is RPA+rSE's on the slab, or failing that r²SCAN+rVV10's, plus CCSD(T)'s difference from it on a capped cluster."], "members": [{"member": "AlCl3", "note": "0.7 per nm²; Al bonded to the surface's O at 2.06 Å; counted from the monomer, though its vapour can be largely dimers; in r²SCAN+rVV10 its class is unchecked against measurements; in CCSD(T) its class is unchecked against measurements", "CCSD(T)-corrected": -0.66, "RPA+rSE": -0.68, "RPA": -0.55, "r²SCAN+rVV10": -0.75, "rev-vdW-DF2": -0.59, "RPBE-D3": -0.56, "HSE06-D3": -0.84, "ωB97M-V": -0.79}, {"member": "AlMe2Cl", "note": "0.7 per nm²; Al bonded to the surface's O at 2.25 Å; counted from the monomer, though its vapour can be largely dimers; in r²SCAN+rVV10 its class is unchecked against measurements; in CCSD(T) its class is unchecked against measurements", "CCSD(T)-corrected": -0.52, "RPA+rSE": -0.55, "RPA": -0.4, "r²SCAN+rVV10": -0.6, "rev-vdW-DF2": -0.48, "RPBE-D3": -0.46, "HSE06-D3": -0.67, "ωB97M-V": -0.65}, {"member": "AlMe3", "note": "0.7 per nm²; Al partly bonded to the surface's O at 2.34 Å; counted from the monomer, though its vapour can be largely dimers; in r²SCAN+rVV10 its class is unchecked against measurements; in CCSD(T) its class is unchecked against measurements", "CCSD(T)-corrected": -0.47, "RPA+rSE": -0.51, "RPA": -0.37, "r²SCAN+rVV10": -0.57, "rev-vdW-DF2": -0.46, "RPBE-D3": -0.45, "HSE06-D3": -0.62, "ωB97M-V": -0.61}], "agreement": {"margin": 0.05, "all methods": {"on_each_member's_sign": {"agree": 3, "disagree": 0}, "on_each_pair's_order": {"agree": 2, "disagree": 0, "too_close_to_tell": 1}}, "RPA+rSE against CCSD(T)-corrected": {"on_each_member's_sign": {"agree": 3, "disagree": 0}, "on_each_pair's_order": {"agree": 2, "disagree": 0, "too_close_to_tell": 1}, "mean_difference": -0.03, "mean_absolute_difference_as_percent_of_the_mean_size": 5.5, "mean_absolute_difference_in_changes_between_members_as_percent_of_their_mean_size": 10.5}, "RPA against CCSD(T)-corrected": {"on_each_member's_sign": {"agree": 3, "disagree": 0}, "on_each_pair's_order": {"agree": 2, "disagree": 0, "too_close_to_tell": 1}, "mean_difference": 0.11, "mean_absolute_difference_as_percent_of_the_mean_size": 20.0, "mean_absolute_difference_in_changes_between_members_as_percent_of_their_mean_size": 10.5}, "r²SCAN+rVV10 against CCSD(T)-corrected": {"on_each_member's_sign": {"agree": 3, "disagree": 0}, "on_each_pair's_order": {"agree": 2, "disagree": 0, "too_close_to_tell": 1}, "mean_difference": -0.09, "mean_absolute_difference_as_percent_of_the_mean_size": 16.4, "mean_absolute_difference_in_changes_between_members_as_percent_of_their_mean_size": 10.5}, "rev-vdW-DF2 against CCSD(T)-corrected": {"on_each_member's_sign": {"agree": 3, "disagree": 0}, "on_each_pair's_order": {"agree": 2, "disagree": 0, "too_close_to_tell": 1}, "mean_difference": 0.04, "mean_absolute_difference_as_percent_of_the_mean_size": 7.3, "mean_absolute_difference_in_changes_between_members_as_percent_of_their_mean_size": 31.6}, "RPBE-D3 against CCSD(T)-corrected": {"on_each_member's_sign": {"agree": 3, "disagree": 0}, "on_each_pair's_order": {"agree": 2, "disagree": 0, "too_close_to_tell": 1}, "mean_difference": 0.06, "mean_absolute_difference_as_percent_of_the_mean_size": 10.9, "mean_absolute_difference_in_changes_between_members_as_percent_of_their_mean_size": 42.1}, "HSE06-D3 against CCSD(T)-corrected": {"on_each_member's_sign": {"agree": 3, "disagree": 0}, "on_each_pair's_order": {"agree": 2, "disagree": 0, "too_close_to_tell": 1}, "mean_difference": -0.16, "mean_absolute_difference_as_percent_of_the_mean_size": 29.1, "mean_absolute_difference_in_changes_between_members_as_percent_of_their_mean_size": 15.8}, "ωB97M-V against CCSD(T)-corrected": {"on_each_member's_sign": {"agree": 3, "disagree": 0}, "on_each_pair's_order": {"agree": 2, "disagree": 0, "too_close_to_tell": 1}, "mean_difference": -0.133, "mean_absolute_difference_as_percent_of_the_mean_size": 24.2, "mean_absolute_difference_in_changes_between_members_as_percent_of_their_mean_size": 5.3}}}]}